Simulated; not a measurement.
{"formula": "Ba3AgBiO6", "space_group": "R-3c", "property": "effective masses", "method": {"name": "r²SCAN without spin–orbit coupling or phonons, as the bare bands' conductivity masses, averaged over each edge's carriers at 300 K", "program": "The DFT code and BoltzTraP2 26.3.1", "known_error": "We have no test on bands as narrow as its holes', whose masses depend strongly on the functional, and whose real carriers often hop as small polarons, while in our tests the electrons' masses of 12 semiconductors were 8% off HSE06's."}, "notes": ["A carrier's mass is the harmonic mean over directions.", "The distance to the next band is the least at one k-point, among the states within 0.1 eV of the edge.", "Coordinates of k are in the reciprocal axes of the conventional cell.", "The remaining notes are on the crystal's structure and ground state.", "r²SCAN puts Cu's and Ag's filled d levels too high, so such a compound's gap is typically 0.8 to 1.5 eV too narrow, and can close."], "structure": {"cell": {"a": 10.37, "c": 12.42}, "sites": [["Ag", "6a", 0, 0, 0.25], ["Ba", "18e", 0.348, 0, 0.25], ["Bi", "6b", 0, 0, 0], ["O", "36f", 0.02, 0.1765, 0.4009]], "relaxed_in": "r²SCAN", "starting_structure": "a guess, made by putting other elements into another crystal's structure, and relaxing or resizing it with learned potentials"}, "values": {"electron_mass_mₑ": 0.52, "electron_masses_by_direction_mₑ": {"in the ab plane": 0.55, "along c": 0.47}, "electron_density_of_states_mass_mₑ": 0.5, "effective_density_of_conduction_states_at_300_K_per_cm3": 8.9e+18, "conduction_bottom_at": "Γ", "distance_to_the_next_conduction_band_eV": 0.66, "hole_mass_mₑ": 3.6, "hole_masses_by_direction_mₑ": {"in the ab plane": 6.7, "along c": 1.9}, "hole_density_of_states_mass_mₑ": 9.9, "effective_density_of_valence_states_at_300_K_per_cm3": 7.8e+20, "valence_top_at": "zone-boundary point k = (0.5, 0.5, 0)", "distance_to_the_next_valence_band_eV": 0.0}, "ground_state": {"method": "r²SCAN", "program": "dft", "energy_above_hull_meV_per_atom": 0, "magnetic_order": "none"}, "run_times": {"this_property": ["r²SCAN single point with band energies, 6 runs (22 atoms, 32 k-points): from 7 s (bands at 23 k-points) to 52 s (bands at 320 k-points) on 16 vCPUs (AMD EPYC), summing to 2.5 min.", "BoltzTraP2, band interpolation and Boltzmann transport (22 atoms, 5 bands, 471 irreducible k-points): 8 s on 4 vCPUs (AMD EPYC).", "Together these used 41 vCPU-minutes."]}}